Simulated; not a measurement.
{"material": "P6₃/mmc Ti₂GaC(0001) on R-3m SmSI(0001)", "family": "metals on semiconductors and insulators", "design": {"substrate": "SmSI", "film": "Ti2GaC", "fit": 1}, "method": "One abrupt interface between two stoichiometric slabs in vacuum, at 0 K, with the film strained to the substrate. Indices are on the axes of each space group's standard setting. Each crystal was relaxed beforehand in r²SCAN+rVV10 in VASP. The learned potential PET-MAD ranked its faces and endings, and with D3 chose the arrangement, and but for magnetic metals and some other magnets set the film's thinning and inner displacements and each slab's far face, which DFT holds as they are. r²SCAN+rVV10 in our DFT code (PAW, 480 eV, dipole correction) relaxed up to 6 Å on each side of the interface, and the same atoms of each slab alone, for up to three pairs of endings. The values are those of the pair with the highest work of separation less the cost of its two cuts, which is the potential's less what the bare slabs gain in DFT. Band edges are those of the unstrained bulk crystals in HSE06, plus any spin–orbit shift from r²SCAN in VASP, lined up by the atoms' potentials in each slab's middle, and followed to the interface along any field there.", "check_against_measurements": {"summary": "The barriers were compared with published measurements on 249 pairs, whatever face was measured and with a pair's two barriers related by its measured gap, and were 0.45 eV off for electrons and 0.53 for holes (root mean square), with the largest misses on wide gaps. Their differences between two substrates under one metal beat predicting none, though for electrons only narrowly without the gaps of over 5 eV, but those between two metals on one substrate didn't: they were 0.44 eV off against 0.38, though 70% of those measured at 0.2 eV or more had the right sign. The works were compared with those of 62 pairs, mostly from liquid drops on ceramics or glass and then raised by 28% (the median by which the solid metals' calculated surface energies exceed their liquids' measured surface tensions), and were 0.76 J/m² too high on average, most of all on nitrides, SiC and diamond, and their differences were worse than predicting none (1.04 against 0.54 J/m²). The dipole is unchecked. Where two metals' barriers were calculated to differ by 0.65 eV or more, the measured difference was typically a third of that, so a ranking of metals is the calculation's, and may not hold in real contacts. The 25 electron barriers that were calculated at 0.6 eV or less, with 1.5 eV or more for holes, were 0.5 eV too low on average. About a fifth of the library was added after this comparison: most of its magnets, ordered alloys and semimetals, every crystal of over 24 atoms, and those with Pr, Nd or a noble gas. Eleven electron barriers with those metals, seven of them Cr's, were then 0.77 eV off, or 0.43 without Cr on BN, which was 2.2 eV too low. Three more were stopped unfinished.", "properties": {"electron barrier": {"bar": "missed, with an error in a change of substrate of 0.63 eV, against a bar of 0.40 and 1.31 for predicting no change", "least_change_taken_as_resolved": "0.65 eV"}, "hole barrier": {"bar": "missed, with an error in a change of substrate of 0.80 eV, against a bar of 0.40 and 1.71 for predicting no change", "least_change_taken_as_resolved": "0.8 eV"}}, "failed": {"a barrier's change between two metals on one substrate": "an error of 0.44 eV, against a bar of 0.40 and 0.38 for predicting no change", "work of separation": "an error in a change of 1.04 J/m², against a bar of 0.45 and 0.54 for predicting no change"}}, "known_limit": "Against measurements of liquid metals on crystals with a gap, this method's works of separation did worse than predicting no change. They are those of ideal, clean faces, and can be many times the measured ones, above all on diamond, SiC and nitrides. Where our DFT code holds a lanthanide's 4f shell in the core, it uses pslibrary's PAW files with an added f projector. That projector was set by agreement with VASP, so a repeat in VASP isn't wholly independent.", "warnings": ["The 4f electrons of Sm are held in the core, as for a trivalent atom, by pslibrary's PAW files with an added f projector that was set by agreement with VASP.", "Nothing tests how far the two crystals would react in time, or whether this interface could be grown. Other faces, endings or oxygen contents can give very different values."], "substrate": {"formula": "SmSI", "space_group": "R-3m", "lattice_lengths_A": [4.557, 4.557, 32.732], "face": "(0001)", "cells_in_the_ending": 1, "outer_planes_before_relaxing": "I, Sm at 2.0 Å, S at 2.8 Å", "on_the_relaxed_bare_face": "each element's outermost atom lies at a depth of 0.0 Å for I, 2.0 Å for Sm and 2.8 Å for S", "hse06_gap_eV": 3.18, "r2scan_rvv10_gap_without_spin_orbit_coupling_eV": 2.68, "spin_orbit_coupling_included": true, "bare_ionisation_energy_eV": 6.58, "bare_electron_affinity_eV": 3.41}, "film": {"formula": "Ti2GaC", "space_group": "P6_3/mmc", "lattice_lengths_A": [3.064, 3.064, 13.316], "face": "(0001)", "cells_in_the_ending": 1, "outer_planes_before_relaxing": "Ti, C at 1.1 Å, Ti at 2.3 Å", "on_the_relaxed_bare_face": "each element's outermost atom lies at a depth of 0.0 Å for Ti, 1.1 Å for C and 4.5 Å for Ga", "note": "The lattice lengths are the unstrained crystal's, and the bare levels the strained film's.", "bare_work_function_eV": 4.84}, "fit": "9 cells of Ti₂GaC(0001) on 4 of SmSI(0001), with [1-210] along [1-210], in 71.9 Å² and 120 atoms; the film is strained by −0.9% and −0.9% in the plane and +0.6% along its normal", "values": {"electron_barrier_eV": 0.68, "hole_barrier_eV": 2.49, "work_of_separation_J_per_m2": 0.9, "shortest_distance_across_A": 2.71, "interface_dipole_eV": 0.75}, "standard_errors": {}, "definitions": {"electron_barrier_eV": "The substrate's conduction edge less the Fermi level.", "hole_barrier_eV": "The Fermi level less the substrate's valence edge.", "work_of_separation_J_per_m2": "The energy to part the interface into two relaxed slabs, with the film still strained.", "shortest_distance_across_A": "The shortest distance between an atom of the substrate and one of the film.", "interface_dipole_eV": "How far joining raises the film's levels against the substrate's, from where a common vacuum level puts them."}, "search": ["the learned potential PET-MAD, with D3's dispersion, relaxed 32 placings of 2 pairs of endings, and has a work of separation of 1.08 J/m² for this one", "SmSI ends, before relaxing and in one cell of its face, in I, Sm at 2.0 Å, S at 2.8 Å", "Ti₂GaC ends, before relaxing and in one cell of its face, in Ti, C at 1.1 Å, Ti at 2.3 Å", "the potential has no spin, and was given Y in place of Sm"], "other_endings": ["in the same DFT with Ti₂GaC ending in Ga, Ti at 2.2 Å, which ranks 0.66 J/m² behind: electron barrier 0.87 eV, hole barrier 2.31 eV, dipole +0.26 eV and work of separation 0.23 J/m², with a bare work function of 4.53 eV for Ti₂GaC and Ga–I nearest across (its joined cell's furthest atom, of Ga, moved 0.07 Å)"], "bonding": "shortest distance across 2.71 Å (Ti–I, the film's atom first); contacts within 1.17 times their covalent radii and 0.7 Å of both atoms' shortest: Ti–I 16.7 per nm² at 2.71–2.99 Å", "structure": {"cell_A": [[9.113, 0.0, 0.0], [-4.557, 7.892, 0.0], [0.0, 0.0, 44.8]], "symbols": "I Sm S S Sm I I Sm S S Sm I I Sm S S Sm I I Sm S S Sm I I Sm S S Sm I I Sm S S Sm I I Sm S S Sm I I Sm S S Sm I Ga Ti C Ti Ga Ti C Ti Ga Ti C Ti Ga Ti C Ti Ga Ti C Ti Ga Ti C Ti Ga Ti C Ti Ga Ti C Ti Ga Ti C Ti Ga Ti C Ti Ga Ti C Ti Ga Ti C Ti Ga Ti C Ti Ga Ti C Ti Ga Ti C Ti Ga Ti C Ti Ga Ti C Ti Ga Ti C Ti", "substrate_atoms": 48, "positions_from_the_learned_potential_A": [[2.28, 3.95, 6.56], [-0.0, 2.63, 8.5], [2.28, 1.32, 9.22], [-0.0, 2.63, 11.23], [2.28, 1.32, 11.99], [0.0, 0.0, 13.99], [-0.0, 2.63, 17.31], [2.28, 1.32, 19.31], [0.0, 0.0, 20.07], [2.3, 1.3, 22.26], [2.29, 3.96, 22.68], [-0.02, 2.63, 24.86], [4.56, 0.0, 6.56], [-2.28, 6.58, 8.5], [0.0, 5.26, 9.22], [-2.28, 6.58, 11.23], [-0.0, 5.26, 11.99], [-2.28, 3.95, 13.99], [-2.28, 6.58, 17.31], [-0.0, 5.26, 19.31], [-2.28, 3.95, 20.07], [-0.0, 5.28, 22.26], [-0.0, 7.89, 22.8], [-2.63, 6.38, 24.82], [-2.28, 3.95, 6.56], [4.56, 2.63, 8.5], [6.84, 1.32, 9.22], [4.56, 2.63, 11.23], [6.84, 1.32, 11.99], [4.56, 0.0, 13.99], [4.56, 2.63, 17.31], [6.84, 1.32, 19.31], [4.56, 0.0, 20.07], [6.81, 1.3, 22.26], [6.82, 3.96, 22.68], [4.56, 3.04, 24.82], [-0.0, 0.0, 6.56], [2.28, 6.58, 8.5], [4.56, 5.26, 9.22], [2.28, 6.58, 11.23], [4.56, 5.26, 11.99], [2.28, 3.95, 13.99], [2.28, 6.58, 17.31], [4.56, 5.26, 19.31], [2.28, 3.95, 20.07], [4.55, 5.26, 22.09], [4.55, 7.88, 22.68], [2.63, 6.37, 24.82], [6.08, 0.88, 38.24], [1.52, 7.01, 36.11], [-0.0, 7.89, 34.94], [6.07, 0.87, 33.8], [1.52, 7.01, 31.63], [6.1, 0.89, 29.48], [0.0, 7.89, 28.4], [1.46, 7.04, 27.22], [-1.52, 3.51, 38.24], [7.59, 1.75, 36.11], [6.07, 2.63, 34.94], [-1.52, 3.5, 33.8], [7.59, 1.75, 31.63], [-1.53, 3.51, 29.47], [6.07, 2.63, 28.3], [7.61, 1.76, 27.21], [0.0, 6.14, 38.24], [-0.0, 4.38, 36.11], [-1.52, 5.26, 34.94], [-0.0, 6.13, 33.8], [-0.0, 4.38, 31.63], [0.0, 6.11, 29.48], [-1.52, 5.26, 28.3], [0.0, 4.36, 27.21], [0.0, 0.88, 38.24], [4.55, 7.01, 36.11], [3.04, 7.89, 34.94], [-0.0, 0.87, 33.8], [4.56, 7.01, 31.63], [0.0, 0.86, 29.46], [3.04, 7.88, 28.3], [4.56, 7.01, 27.15], [1.52, 3.51, 38.24], [1.52, 1.75, 36.11], [-0.0, 2.63, 34.94], [1.52, 3.5, 33.8], [1.52, 1.75, 31.63], [1.53, 3.51, 29.47], [0.0, 2.63, 28.35], [1.5, 1.76, 27.21], [3.04, 6.14, 38.24], [3.04, 4.38, 36.11], [1.52, 5.26, 34.94], [3.04, 6.13, 33.8], [3.04, 4.38, 31.63], [3.05, 6.13, 29.45], [1.53, 5.26, 28.3], [3.03, 4.38, 27.15], [3.04, 0.88, 38.24], [-1.52, 7.01, 36.11], [-3.04, 7.89, 34.94], [3.04, 0.87, 33.8], [-1.52, 7.01, 31.63], [3.02, 0.89, 29.48], [-3.04, 7.88, 28.3], [-1.46, 7.05, 27.22], [4.56, 3.51, 38.24], [4.55, 1.75, 36.11], [3.04, 2.63, 34.94], [4.55, 3.5, 33.8], [4.56, 1.75, 31.63], [4.56, 3.51, 29.45], [3.04, 2.63, 28.3], [4.56, 1.69, 27.22], [-3.04, 6.14, 38.24], [6.07, 4.38, 36.11], [4.56, 5.26, 34.94], [-3.04, 6.13, 33.8], [6.07, 4.38, 31.63], [-3.04, 6.13, 29.45], [4.56, 5.26, 28.26], [6.08, 4.38, 27.15]], "relaxed_positions_A": [[2.28, 3.95, 6.56], [-0.0, 2.63, 8.5], [2.28, 1.32, 9.22], [0.0, 2.63, 11.23], [2.28, 1.32, 11.99], [0.0, 0.0, 13.99], [0.0, 2.63, 17.31], [2.28, 1.32, 19.31], [0.0, 0.0, 20.07], [2.44, 1.22, 22.34], [2.21, 3.91, 22.79], [0.02, 2.61, 24.85], [4.56, 0.0, 6.56], [-2.28, 6.58, 8.5], [0.0, 5.26, 9.22], [-2.28, 6.58, 11.23], [0.0, 5.26, 11.99], [-2.28, 3.95, 13.99], [-2.28, 6.58, 17.31], [0.0, 5.26, 19.31], [-2.28, 3.95, 20.07], [-0.0, 5.45, 22.35], [-0.0, 7.89, 23.99], [-2.69, 6.34, 24.91], [-2.28, 3.95, 6.56], [4.56, 2.63, 8.5], [6.84, 1.32, 9.22], [4.56, 2.63, 11.23], [6.84, 1.32, 11.99], [4.56, 0.0, 13.99], [4.56, 2.63, 17.31], [6.84, 1.32, 19.31], [4.56, 0.0, 20.07], [6.67, 1.22, 22.35], [6.9, 3.91, 22.8], [4.56, 3.1, 24.91], [-0.0, 0.0, 6.56], [2.28, 6.58, 8.5], [4.56, 5.26, 9.22], [2.28, 6.58, 11.23], [4.56, 5.26, 11.99], [2.28, 3.95, 13.99], [2.28, 6.58, 17.31], [4.56, 5.26, 19.31], [2.28, 3.95, 20.07], [4.56, 5.26, 22.13], [4.56, 7.97, 22.79], [2.69, 6.34, 24.93], [6.08, 0.88, 38.24], [1.52, 7.01, 36.1], [0.0, 7.89, 34.94], [6.08, 0.87, 33.79], [1.52, 7.01, 31.63], [6.09, 0.89, 29.48], [-0.0, 7.89, 28.42], [1.44, 7.06, 27.22], [-1.52, 3.51, 38.24], [7.59, 1.75, 36.1], [6.08, 2.63, 34.94], [-1.52, 3.51, 33.79], [7.6, 1.75, 31.63], [-1.53, 3.51, 29.44], [6.08, 2.63, 28.27], [7.59, 1.76, 27.16], [0.0, 6.14, 38.24], [-0.0, 4.38, 36.1], [-1.52, 5.26, 34.94], [-0.0, 6.14, 33.79], [0.0, 4.38, 31.63], [-0.0, 6.11, 29.48], [-1.52, 5.26, 28.27], [-0.01, 4.39, 27.16], [0.0, 0.88, 38.24], [4.56, 7.01, 36.1], [3.04, 7.89, 34.94], [-0.0, 0.87, 33.79], [4.56, 7.01, 31.63], [-0.0, 0.87, 29.44], [3.03, 7.9, 28.27], [4.56, 7.03, 27.14], [1.52, 3.51, 38.24], [1.52, 1.75, 36.1], [0.0, 2.63, 34.94], [1.52, 3.51, 33.79], [1.52, 1.75, 31.63], [1.53, 3.51, 29.44], [-0.0, 2.63, 28.28], [1.52, 1.75, 27.16], [3.04, 6.14, 38.24], [3.04, 4.38, 36.1], [1.52, 5.26, 34.94], [3.04, 6.14, 33.79], [3.04, 4.38, 31.63], [3.04, 6.14, 29.43], [1.51, 5.26, 28.27], [3.03, 4.38, 27.14], [3.04, 0.88, 38.24], [-1.52, 7.01, 36.1], [-3.04, 7.89, 34.94], [3.04, 0.87, 33.79], [-1.52, 7.01, 31.63], [3.01, 0.89, 29.48], [-3.04, 7.9, 28.28], [-1.45, 7.07, 27.22], [4.56, 3.51, 38.24], [4.56, 1.75, 36.1], [3.04, 2.63, 34.94], [4.56, 3.51, 33.79], [4.56, 1.75, 31.63], [4.56, 3.51, 29.43], [3.03, 2.63, 28.28], [4.54, 1.67, 27.22], [-3.04, 6.14, 38.24], [6.08, 4.38, 36.1], [4.56, 5.26, 34.94], [-3.04, 6.14, 33.79], [6.08, 4.38, 31.63], [-3.04, 6.13, 29.43], [4.55, 5.26, 28.24], [6.08, 4.38, 27.15]], "largest_force_eV_per_A": 0.044}, "run_times": ["structure search with the learned potential PET-MAD and D3 (120 atoms): 150 s on 16 vCPUs (AMD EPYC).", "r²SCAN+rVV10 potentials and edges of a bulk crystal in our DFT code (6 atoms): 8 s on 16 vCPUs (AMD EPYC).", "HSE06 band edges of a bulk crystal in our DFT code (6 atoms): 45 s on 16 vCPUs (AMD EPYC).", "r²SCAN+rVV10 relaxation of a slab in our DFT code, 5 runs (48 to 120 atoms): 89 to 919 s each on 16 vCPUs (Intel Xeon).", "r²SCAN+rVV10 single point of a slab in our DFT code, 5 runs (48 to 120 atoms): 62 to 394 s each on 16 vCPUs (Intel Xeon)."]}